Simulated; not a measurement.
{"material": "amorphous Ge₂₅Sb₉Te₆₆", "family": "chalcogenide glasses", "design": {"Ge": 25, "As": 0, "Sb": 9, "Si": 0, "Ga": 0, "chalcogens": {"Te": 100}}, "nominal_atomic_percent": {"Ge": 25, "Sb": 9, "Te": 66.0}, "method": "One small cell of this glass, which a learned potential quenched from the melt. r²SCAN-D3 in the DFT code relaxed the atoms without spin, in a cell whose volume the potential had set, and HSE06 was run on the result. A gap lies between a cell's highest filled and lowest empty levels at Γ. The gap without tail states leaves about four orbitals per hundred atoms out of each band. The formation energy is from the elements' crystals, with no correction. The quench is many orders of magnitude faster than any real melt's, and the glass has no hydrogen or pores, so a deposited film may be denser or lighter. This composition may crystallise or unmix when it is really melted. In tests r²SCAN-D3 lowered the potential's resting cells by 20 to 75 meV/atom, so the potential's structures are approximate.", "check_against_measurements": "None of these values has been checked against measurements.", "atoms_in_the_cell": {"Ge": 20, "Sb": 6, "Te": 52}, "shows_crystalline_order": false, "formation_energy_ev_per_atom": 0.038, "r2scan_gap_ev": 0.673, "r2scan_gap_without_tail_states_ev": 0.979, "hse06_gap_ev": 0.961, "hse06_gap_without_tail_states_ev": 1.296, "relaxation": {"converged": true, "steps": 16, "energy_change_ev": -2.592, "largest_force_left_ev_per_angstrom": 0.039}, "structure_from_the_learned_potential": {"cubic_cell_side_angstrom": 13.852, "positions_angstrom": {"Ge": [[0.753, 6.851, 12.659], [7.255, 4.785, 7.263], [2.029, 9.268, 4.448], [10.347, 6.697, 5.589], [1.311, 7.615, 9.567], [4.383, 8.298, 0.674], [5.729, 2.221, 1.146], [7.6, 3.684, 1.897], [10.948, 11.524, 13.784], [0.697, 5.336, 6.511], [11.064, 5.725, 1.981], [8.639, 7.551, 13.709], [5.035, 2.581, 10.896], [6.154, 3.505, 5.393], [12.022, 0.336, 3.496], [8.896, 9.933, 11.036], [8.597, 0.037, 1.264], [0.18, 12.315, 5.631], [4.153, 6.953, 6.975], [7.216, 1.387, 4.589]], "Sb": [[2.505, 3.034, 11.961], [9.003, 13.51, 10.889], [1.44, 12.03, 9.129], [5.229, 8.438, 10.642], [2.021, 1.139, 2.193], [11.512, 9.193, 3.238]], "Te": [[0.209, 1.162, 13.835], [7.818, 13.634, 6.538], [3.987, 10.043, 12.59], [0.225, 9.125, 11.398], [3.295, 9.077, 8.368], [5.639, 9.43, 2.726], [12.993, 4.108, 0.8], [3.425, 4.6, 8.008], [10.25, 8.308, 7.67], [9.17, 4.727, 0.12], [11.611, 8.046, 0.617], [10.892, 11.452, 10.273], [10.224, 12.024, 2.558], [3.667, 12.971, 10.633], [1.09, 9.458, 1.994], [2.02, 6.889, 1.244], [10.442, 10.661, 6.227], [7.786, 11.133, 5.395], [6.504, 5.331, 3.535], [9.347, 2.06, 3.109], [6.718, 7.33, 6.873], [11.874, 13.728, 6.183], [13.658, 2.748, 6.457], [9.521, 3.82, 10.561], [2.965, 6.82, 4.645], [9.923, 1.594, 9.017], [3.617, 3.063, 5.642], [3.488, 3.578, 1.163], [9.029, 7.833, 3.582], [6.803, 4.489, 9.949], [6.865, 10.52, 9.551], [12.735, 6.533, 4.483], [13.181, 6.144, 8.637], [13.491, 2.851, 3.664], [8.324, 10.656, 13.5], [2.794, 5.909, 11.154], [6.399, 1.247, 12.692], [13.392, 0.171, 9.977], [3.324, 12.882, 0.67], [0.933, 12.374, 13.14], [9.731, 4.319, 6.478], [2.301, 13.261, 6.745], [9.397, 7.427, 11.114], [0.314, 12.479, 3.038], [5.995, 6.563, 13.396], [10.553, 0.445, 13.14], [12.69, 5.102, 12.071], [5.606, 0.205, 2.879], [1.066, 2.406, 9.49], [4.982, 0.825, 8.949], [0.103, 9.773, 6.208], [4.089, 10.884, 4.524]]}}, "structure_relaxed_by_dft": {"cubic_cell_side_angstrom": 13.852, "positions_angstrom": {"Ge": [[13.849, 6.821, 13.126], [7.232, 4.829, 7.285], [2.084, 9.21, 4.639], [10.22, 6.775, 5.48], [1.098, 7.359, 9.963], [4.466, 8.297, 0.711], [5.782, 2.379, 1.096], [7.592, 3.886, 1.87], [10.989, 11.62, 13.359], [0.53, 5.873, 6.644], [11.066, 5.502, 1.968], [8.288, 7.524, 13.848], [4.898, 2.521, 10.853], [6.193, 3.564, 5.417], [12.331, 0.452, 3.267], [8.437, 10.285, 10.923], [8.709, 13.772, 0.988], [0.39, 12.387, 5.856], [3.911, 6.754, 7.01], [7.423, 1.543, 4.563]], "Sb": [[1.528, 3.153, 11.754], [8.974, 13.747, 10.7], [1.719, 12.058, 9.463], [5.597, 8.102, 10.45], [2.427, 1.028, 2.162], [11.618, 9.216, 3.191]], "Te": [[0.312, 0.758, 0.194], [7.822, 13.665, 6.474], [4.587, 9.87, 12.5], [13.849, 9.042, 11.549], [2.999, 8.653, 8.579], [5.614, 9.256, 2.914], [13.004, 3.875, 0.846], [3.445, 4.368, 8.112], [9.91, 8.373, 7.496], [9.17, 4.878, 0.044], [11.603, 7.804, 0.537], [10.504, 11.502, 9.891], [10.509, 12.039, 2.201], [3.671, 13.328, 11.034], [1.141, 9.639, 2.202], [2.127, 7.18, 1.252], [10.625, 10.631, 6.012], [7.997, 11.271, 5.173], [6.5, 5.448, 3.633], [9.398, 2.211, 2.928], [6.489, 7.362, 7.059], [12.034, 13.746, 6.011], [13.388, 3.382, 6.273], [9.502, 3.758, 10.597], [2.952, 6.709, 4.522], [10.075, 1.742, 8.853], [3.619, 3.147, 5.605], [3.498, 3.525, 1.063], [9.062, 7.879, 3.367], [6.829, 4.41, 9.93], [6.396, 10.572, 9.314], [12.65, 6.753, 4.55], [12.939, 6.182, 8.835], [0.111, 2.905, 3.6], [8.318, 11.015, 13.442], [2.732, 5.734, 11.234], [6.54, 1.37, 12.707], [13.46, 0.018, 9.956], [3.73, 12.613, 0.86], [1.444, 12.104, 13.245], [9.744, 4.424, 6.506], [2.625, 13.152, 6.981], [8.659, 7.679, 11.059], [0.563, 12.534, 3.286], [5.823, 6.227, 13.767], [10.631, 0.542, 12.943], [12.68, 4.146, 11.837], [5.724, 0.44, 2.924], [0.984, 2.251, 9.096], [5.387, 0.573, 9.117], [0.159, 9.828, 6.408], [4.145, 10.845, 4.814]]}}, "run_times": ["a learned potential's quench at 0.5 K/ps in LAMMPS, 4 melts to a run, 4 runs (400 atoms): 4,371 to 4,519 s each on 4 vCPUs (Intel Xeon).", "a learned potential's quench of 6 small cells in LAMMPS (81 atoms): 335 s on 4 vCPUs (AMD EPYC).", "r²SCAN-D3 relaxation, 6 runs (78 to 82 atoms): 149 to 378 s each on 16 vCPUs (AMD EPYC, Intel Xeon).", "r²SCAN-D3 single point, 6 runs (78 to 82 atoms): 12 to 18 s each on 16 vCPUs (AMD EPYC).", "HSE06 single point, 6 runs (78 to 82 atoms): 33 to 63 s each on 16 vCPUs (AMD EPYC, Intel Xeon)."]}